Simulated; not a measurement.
{"solid": "CuO", "about": "A crystal that was tested as a rival to conductors in their atomic layer deposition. It may be unstable, or no solid at these temperatures. It was relaxed from a database's structure, with no shaking. No other forms were searched, so this needn't be the lowest or the usual one.", "method": "Plane-wave PAW DFT, with no Hubbard U or spin–orbit coupling. rev-vdW-DF2 made the structures, and the other functionals are single points on those. Each energy had a search for lower electronic states, and is extrapolated to no smearing. optB88-vdW is close kin to rev-vdW-DF2, so their agreement shows little, and RPBE has no dispersion, which leaves layered and molecular crystals strained or unbound. Every functional's thermal terms come from rev-vdW-DF2's harmonic phonons (by phonopy), at a fixed volume, with no electronic, magnetic or configurational entropy. Melting, sublimation and other changes of phase are ignored.", "lab_check": "This sort of solid hasn't been checked against measurements here.", "formation_in_eV_an_atom": {"from": "solid Cu and O₂ as an ideal gas at 1 bar", "static_energy": {"rev-vdW-DF2": -0.684, "r²SCAN+rVV10": -0.799, "optB88-vdW": -0.753, "RPBE": -0.448}, "agreement_on_that": "The methods agree on the sign, and range over 0.35 eV an atom, or 52% of their mean.", "enthalpy_at_298_K": {"rev-vdW-DF2": -0.678, "r²SCAN+rVV10": -0.794, "optB88-vdW": -0.748, "RPBE": -0.443}, "free_energy_at_200_°C": {"rev-vdW-DF2": -0.46, "r²SCAN+rVV10": -0.576, "optB88-vdW": -0.53, "RPBE": -0.225}, "free_energy_at_300_°C": {"rev-vdW-DF2": -0.416, "r²SCAN+rVV10": -0.531, "optB88-vdW": -0.485, "RPBE": -0.18}, "free_energy_at_400_°C": {"rev-vdW-DF2": -0.371, "r²SCAN+rVV10": -0.487, "optB88-vdW": -0.441, "RPBE": -0.136}}, "in_rev-vdW-DF2": {"space_group": "P4_2/mmc (131)", "begun_in": "C2/c", "volume_in_Å³_an_atom": 10.99, "shortest_distances_in_Å": {"Cu–Cu": 2.923, "Cu–O": 1.947, "O–O": 2.573}, "structure": {"cell": {"a_Å": 2.923, "b_Å": 2.923, "c_Å": 5.145, "alpha": 90.0, "beta": 90.0, "gamma": 90.001}, "fractional_positions": "Cu 0.5000 0.0000 0.5000; Cu 0.0000 0.5000 0.0000; O 0.5000 0.5000 0.2500; O 0.5000 0.5000 0.7500"}, "phonons": {"atoms_in_the_supercell": 40, "highest_in_cm⁻¹_with_no_LO–TO_splitting": 596, "zero_point_energy_in_eV_an_atom": 0.055, "entropy_at_298_K_in_J/K_a_mole_of_formula_units": 46.0}}, "moments_in_μB": {"r²SCAN+rVV10": {"largest_on_an_atom": 0.54, "net_a_formula_unit": 0.0}}, "doubts": ["Only collinear magnetic orders that fit this cell were searched. Without a U these functionals describe such a salt's open d shells poorly."], "run_times": ["rev-vdW-DF2 relaxation of a crystal (4 atoms): 6 s on 16 vCPUs (AMD EPYC).", "rev-vdW-DF2 single point, with a search for lower electronic states (4 atoms): 8 s on 16 vCPUs (AMD EPYC).", "r²SCAN+rVV10 single point, with a search for lower electronic states (4 atoms): 21 s on 16 vCPUs (AMD EPYC).", "optB88-vdW single point, with a search for lower electronic states (4 atoms): 11 s on 16 vCPUs (AMD EPYC).", "RPBE single point, with a search for lower electronic states (4 atoms): 9 s on 16 vCPUs (AMD EPYC).", "rev-vdW-DF2 forces for phonopy's finite displacements, in the DFT code (40 atoms): 19 s on 16 vCPUs (AMD EPYC)."]}